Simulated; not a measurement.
{"title": "Ordered monolayers of R–SO₃H (R = butyl) on bare monoclinic HfO₂(001)", "method": "Plane-wave PAW DFT in VASP 6.6.1, at 0 K with no vibrations. rev-vdW-DF2 relaxed the structures, and r²SCAN+rVV10, optB88-vdW and BEEF-vdW are single points on those. The three vdW-DFs use VASP's recommended PAW datasets at 500 eV, and r²SCAN+rVV10 harder ones at 600 eV. The single points have real-space projectors, a dipole correction and on a metal a finer mesh of k-points than the relaxations. Smearing is Gaussian, of 0.15 eV on a metal and otherwise 0.03, and energies are extrapolated to none. At each density, rigid molecules with extended chains were packed from random starts, the learned potential PET-MAD-S with D3 relaxed and varied the best of those, and DFT relaxed the lowest few. The free molecule is the lowest of up to four conformers, with its chain extended. A second search on the potential began from the lowest arrangements of the heads and their protons that it had found with ethyl tails.", "known_errors": "This kind of calculation missed our marks against measured monolayers, each of which was compared at its measured density, or else at the one with the lowest energy per molecule. For 33 layers the change of work function was off by 0.5 to 0.6 eV (69 to 87%, by the functional), mostly too negative, which is about as poor as guessing one value. Only 8 of those were measured from a clean face, and there rev-vdW-DF2 was off by 0.4 eV (56%). The tilts of 22 were off by 23° (109%), mostly too large. The thicknesses of 13 were off by 18%, and the densities of 18 by 19%, both mostly too small. The energies are unchecked. A second, harder search of 55 random layers found a packing over 0.1 eV lower for 3 of them, by up to 0.3 eV (16%). It moved their changes of work function, which depend strongly on the packing, by about 0.14 eV (12%) on average, and by up to 1.6 eV. Finer k-points moved 16 layers' energies by at most 0.02 eV (0.3% on average). The layer is a perfect crystal with at most three molecules in its cell, on a flat face. So small a cell can space the heads unevenly, which overstates a layer's crowding. A real layer has disordered chains, domains and pinholes, and may rebuild the face, as thiolates do on Cu, Ag and Au by binding adatoms. The search started from the stated form of the head, with acidic protons free to move, so another form may be lower. No barrier to forming the layer, or to its falling apart, was calculated. The energies leave out the entropy that a gas loses on binding, and any solvent, so they don't by themselves say which density forms. ", "face": {"name": "bare monoclinic HfO₂(001)", "made": "The slab was cut from the bulk crystal, with 4 trilayers, of which the lowest is held. Its back is bare and relaxed. It keeps the lattice constants of r²SCAN+rVV10, and was relaxed again in each layer's own cell.", "reference": "In some cells the clean face takes another form, which in rev-vdW-DF2 lowers its energy by 0.26 eV per nm², and changes its work function by +0.32 eV. The energies and changes of work function all count from that form, whose gain per area and vacuum level are from runs in one such cell."}, "molecule": {"formula": "C₄H₁₀O₃S", "smiles": "OS(=O)(=O)CCCC", "R": "butyl"}, "equation": "R–SO₃H → RSO₃* + H*", "notation": "* marks what is on the face, and a negative energy is downhill from the clean face and the gas. The H* is on one of the face's anions. A tilt is from the face's normal, and the thickness runs from the clean face's highest atom to each molecule's highest, both other than H, and is averaged over the cell's molecules. The change of work function is that of the vacuum level over the face, against that under the slab. It leaves out band bending.", "layers": [{"molecules_per_nm²": 3.79, "area_per_molecule_Å²": 26.4, "molecules_in_the_cell": 1, "k_points": "3×3", "energy_of_the_equation_per_molecule_eV": {"rev-vdW-DF2": -3.02, "r²SCAN+rVV10": -3.33, "optB88-vdW": -3.32, "BEEF-vdW": -2.38}, "energy_per_area_in_rev-vdW-DF2_eV_per_nm²": -11.4, "change_of_work_function_eV": {"rev-vdW-DF2": -1.72, "r²SCAN+rVV10": -1.73, "optB88-vdW": -1.73, "BEEF-vdW": -1.66}, "tilt_of_each_tail_degrees": [40], "thickness_Å": 5.6, "gauche_bonds_within_the_cell's_tails": 0, "each_molecule's_bonds_to_the_face_Å": ["O–Hf 2.32, O–Hf 2.32, O–Hf 2.44"], "packings_relaxed_with_the_potential": 240, "DFT's_other_packings_above_it_eV_per_molecule": [0.05, 0.1]}, {"molecules_per_nm²": 2.53, "area_per_molecule_Å²": 39.6, "molecules_in_the_cell": 2, "k_points": "2×3", "energy_of_the_equation_per_molecule_eV": {"rev-vdW-DF2": -3.15, "r²SCAN+rVV10": -3.49, "optB88-vdW": -3.42, "BEEF-vdW": -2.65}, "energy_per_area_in_rev-vdW-DF2_eV_per_nm²": -7.9, "change_of_work_function_eV": {"rev-vdW-DF2": -1.76, "r²SCAN+rVV10": -1.76, "optB88-vdW": -1.76, "BEEF-vdW": -1.7}, "tilt_of_each_tail_degrees": [47, 56], "thickness_Å": 5.1, "gauche_bonds_within_the_cell's_tails": 0, "each_molecule's_bonds_to_the_face_Å": ["O–Hf 2.11, O–Hf 2.30", "O–Hf 2.10, O–Hf 2.30"], "packings_relaxed_with_the_potential": 444, "DFT's_other_packings_above_it_eV_per_molecule": [0.16, 0.17, 0.27], "notes_on_the_results": {"doubts": ["One of the face's O has moved by 2.1 Å under the layer, and the values include that change of the face."]}}], "between_the_densities": {"molecules_per_nm²_with_the_lowest_energy_per_molecule": {"rev-vdW-DF2": 2.53, "r²SCAN+rVV10": 2.53, "optB88-vdW": 2.53, "BEEF-vdW": 2.53}, "one_density_is_within_0.05_eV_of_the_lowest_in_every_method": true, "energy_of_each_added_molecule_eV": {"from 2.53 to 3.79 per nm²": {"rev-vdW-DF2": -2.8, "r²SCAN+rVV10": -3.0, "optB88-vdW": -3.1, "BEEF-vdW": -1.8}}, "note": "An added molecule's energy is a small difference between two layers, which magnifies their errors several times."}, "structure_of_one_layer": {"molecules_per_nm²": 3.79, "cell_Å": [[5.089, 0.0, 0.0], [0.0, 5.184, 0.0], [0.0, 0.0, 36.0]], "atoms_Å": ["O 4.04 3.69 1.00 held", "O 1.29 1.03 1.26 held", "Hf 2.81 4.95 1.89 held", "Hf 0.11 2.40 2.10 held", "O 1.55 3.67 2.67 held", "O 3.63 1.30 3.00 held", "O 3.94 3.97 3.58", "O 0.86 1.61 4.01", "Hf 2.48 2.81 4.47", "Hf 4.75 0.22 4.83", "O 1.25 4.19 5.28", "O 3.18 1.31 5.74", "O 3.61 3.85 6.17", "O 0.42 0.95 6.69", "Hf 2.07 4.96 7.11", "Hf 4.30 2.37 7.47", "O 0.87 3.52 7.90", "O 2.76 1.31 8.37", "O 3.20 3.96 8.82", "O -0.01 1.61 9.33", "Hf 1.63 2.76 9.74", "Hf 3.98 0.16 10.15", "O 0.51 4.22 10.53", "O 2.17 0.99 10.87", "O 4.48 1.49 11.99", "S 3.78 2.69 12.55", "O 3.07 3.47 11.42", "O 4.64 3.55 13.31", "C 2.47 2.11 13.62", "C 3.01 1.20 14.72", "C 1.86 0.58 15.52", "C 2.37 -0.38 16.60", "H 1.75 1.59 12.98", "H 1.99 3.03 14.00", "H 3.61 0.40 14.26", "H 3.68 1.77 15.39", "H 1.19 0.05 14.83", "H 1.26 1.38 15.98", "H 2.99 -1.17 16.15", "H 1.54 -0.85 17.14", "H 3.00 0.15 17.34", "H 1.47 0.25 10.87"]}, "run_times": ["rev-vdW-DF2 relaxation of a molecule in VASP, with the learned potential PET-MAD-S choosing the steps, 3 runs (18 atoms): 219 to 421 s each on 32 vCPUs (AMD EPYC, Intel Xeon).", "single points of a molecule in VASP, in rev-vdW-DF2, optB88-vdW, BEEF-vdW (18 atoms): 311 s on 32 vCPUs (AMD EPYC).", "single points of a molecule in VASP, in r²SCAN+rVV10 (18 atoms): 372 s on 32 vCPUs (AMD EPYC).", "search over packings with the learned potential PET-MAD-S and D3, 6 runs (36 to 42 atoms): 192 to 357 s each on 16 vCPUs (AMD EPYC, Intel Xeon).", "rev-vdW-DF2 relaxation in VASP, with the learned potential PET-MAD-S choosing the steps, 5 runs (24 to 42 atoms): 193 to 365 s each on 16 vCPUs (AMD EPYC, Intel Xeon).", "single points in VASP, in rev-vdW-DF2, optB88-vdW, BEEF-vdW, 2 runs (24 to 42 atoms): 245 to 317 s each on 16 vCPUs (AMD EPYC).", "single points in VASP, in r²SCAN+rVV10, 4 runs (24 to 108 atoms): 263 to 2,732 s each on 32 vCPUs (AMD EPYC).", "single points in VASP, in rev-vdW-DF2, with spin (42 atoms): 267 s on 16 vCPUs (AMD EPYC).", "search over packings with the learned potential PET-MAD-S and D3, 7 runs (96 to 108 atoms): 555 to 1,619 s each on 32 vCPUs (AMD EPYC, Intel Xeon).", "rev-vdW-DF2 relaxation in VASP, with the learned potential PET-MAD-S choosing the steps, 6 runs (72 to 108 atoms): 627 to 1,599 s each on 32 vCPUs (AMD EPYC).", "single points in VASP, in rev-vdW-DF2, optB88-vdW, BEEF-vdW, 2 runs (72 to 108 atoms): 678 to 754 s each on 32 vCPUs (AMD EPYC, Intel Xeon).", "single points in VASP, in rev-vdW-DF2, with spin (108 atoms): 1,140 s on 32 vCPUs (AMD EPYC)."]}